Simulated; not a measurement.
{"property": "how strain changes a point defect's energies", "host": "α-quartz", "formula": "SiO2", "defect": "S on a site of O paired with S on a site of O", "symbol": "S_O–S_O", "method": "Plane-wave PAW DFT, in a supercell of 144 sites with one k-point away from Γ, Gaussian smearing of 0.01 eV and no symmetry, at 0 K and without vibrations, dispersion or spin–orbit coupling. Each charge starts from its own lowest site, structure and spin, which a search of many sites, rebonded shapes and random moves had found in r²SCAN and HSE06, without strain and with an older build. HSE06 relaxed the atoms to 0.005 eV/Å without strain, and to 0.01 at each strain of the series. DD-r²SCAN and r²SCAN each moved the atoms again, without strain. Each method has its own lattice and elastic constants, and its cutoff's middle is 510 eV in HSE06, 570 eV in DD-r²SCAN and 570 eV in r²SCAN. DD-r²SCAN is a dielectric-dependent global hybrid on r²SCAN, whose 41.7% of exact exchange is the inverse of r²SCAN's optical permittivity. G₀W₀ gives only the slope of the host's gap, on r²SCAN's orbitals and lattice and among 4×4×2 k-points, and warned that its gap or screening isn't converged. Each relaxed cell was searched for lower electronic states, with an open shell's net spin held. A strained one starts from the unstrained structure and magnetic order, so another form may come lower under strain. Dipoles come from the stress less the perfect supercell's, averaged over the defect's own symmetry. Charged formation energies have Kumagai and Oba's correction, with r²SCAN's static permittivity and its slope in the strain. Their dipoles take the band edge's own slope, in place of the program's estimated offset.", "known_error": "Against measurements, and as a share of their mean size, HSE06 missed the volumes of 12 dopants in Si, Ge, GaAs and diamond by 20% on average, the pressure shifts of 16 levels in Si, Ge, GaAs and InP by 19%, and the traceless dipoles of 6 defects in Si and diamond by 26%, with every clear sign right. Most of those levels' shifts are largely the band's own. No other host was checked, and so no oxide or nitride.", "definitions": "Strain and stress are positive in tension. The conventional cell's a lies along x and its b in the plane of x and y, and tensors are listed as xx, yy, zz, yz, xz and xy. The elastic dipole is minus the formation energy's slope in the strain, with the atoms' chemical potentials fixed. The relaxation volume is that energy's slope in the pressure, where 1 Å³ is 6.24 meV/GPa. It's the crystal's change of volume at a fixed number of sites. An atom's listed neighbours are only its nearest, and may leave out bonds that are over about a tenth longer. A charged defect's values depend on where its electrons go, and have the Fermi level tied to the valence band's top unless they name the conduction band. Where a strain splits either edge, dipoles and slopes take its mean, while the series takes the highest valence state and the lowest conduction one. Under biaxial strain the crystal is a film on the named plane with a free face, and under uniaxial stress a bar along the named direction with free sides, both by linear elasticity. Slopes are for the printed orientation under each equivalent plane or direction. The series takes at each sign the one that lowers the energy most, as if the defect could turn. Each charge is oriented and turned by itself, so the difference of two charges' printed slopes needn't be a level's. The values hold only for the printed form and its copies under the host's symmetry. Any form on an unlike site or along an unlike bond wasn't strained, though it can lie close in energy and have slopes of the other sign.", "notes": ["In this host relaxation volumes, and the slopes that follow from them, can depend on the supercell's size. In r²SCAN a larger supercell changed 5 of 14 tested states' relaxation volumes in this host by 12 to 26%.", "A charged state's volume from the pressure series' energies is rough in this host. A level that involves a strongly relaxed state can depend on the cell. ", "All the methods share a supercell and k-point that needn't have the host's symmetry. Where an unpaired electron has nearly equal orbitals to choose from, that can pick one or turn the dipole.", "In HSE06 even the far atoms around the charge +2 moved by a mean 0.10 Å, so its dipole probably depends on the supercell."], "host_crystal": {"space_group": "P3_221", "a_b_c_Å": {"HSE06": [4.982, 4.982, 5.467], "DD-r²SCAN": [4.904, 4.904, 5.392], "r²SCAN": [4.919, 4.919, 5.416]}, "volume_per_atom_Å3": {"HSE06": 13.06, "DD-r²SCAN": 12.48, "r²SCAN": 12.61}, "bulk_modulus_GPa": {"HSE06": 32, "DD-r²SCAN": 36, "r²SCAN": 38}, "elastic_constants_in_HSE06_GPa": {"C11": 87, "C12": -3, "C13": 7, "C14": 20, "C24": -20, "C33": 94, "C44": 55, "C56": 20, "C66": 45}, "band_gap_eV": {"HSE06": 7.7, "DD-r²SCAN": 10.63, "r²SCAN": 6.61}, "gap_under_pressure_meV_per_GPa": {"HSE06": 105.0, "DD-r²SCAN": 129.0, "r²SCAN": 93.1, "G₀W₀": 77.2}, "dipole_to_add_per_unit_charge_for_the_conduction_band_in_HSE06_eV": [3.5, 3.5, 3.0, 0.0, 0.0, 0.0]}, "states": [{"charge": 2, "net_spin_μB": 0, "structure_in_HSE06": {"point_group_within_0.1_Å": "2", "in_words": "One S lies between the sites, with 1 S at 2.12 Å and 2 Si at 2.22 to 2.34 Å. A second has the same distances. A site of O, which in the perfect crystal has 2 neighbours at a mean 1.61 Å, is empty, with 1 Si at 1.85 Å and 1 Si at 2.09 Å from its middle. A second has the same distances. The host's other largest moves are O by 0.64 Å, O by 0.64 Å, O by 0.55 Å and O by 0.55 Å.", "nearest_atoms_Å": ["S 0.09 0.26 -0.96", "S -0.39 -0.02 1.08", "Si 0.81 -1.13 2.74", "Si 0.45 -1.34 -2.62", "Si -2.38 -0.95 0.70", "Si 1.89 1.51 -0.57", "O -3.00 0.30 -0.03", "O 1.11 2.68 0.15", "O -4.73 0.36 -1.92", "O 1.93 4.20 2.04"]}, "Bader_charges_and_volumes_in_HSE06": "S -0.70 e and 24.9 Å³; S -0.70 e and 24.8 Å³; the perfect host's O -1.68 e and 18.2 Å³; the perfect host's Si +3.35 e and 2.7 Å³", "elastic_dipole_eV": {"HSE06": [5.8, 2.9, -2.4, 3.8, 6.6, 2.5], "DD-r²SCAN": [7.3, 3.8, -1.0, 3.6, 6.2, 3.0], "r²SCAN": [7.2, 4.1, -0.2, 3.1, 5.5, 2.7]}, "relaxation_volume_Å3": {"HSE06": 12.1, "DD-r²SCAN": 16.6, "r²SCAN": 16.9}, "relaxation_volume_with_the_Fermi_level_at_the_conduction_band_Å3": {"HSE06": 45.8, "DD-r²SCAN": 57.9, "r²SCAN": 46.7}, "slopes_of_the_formation_energy": {"meV_per_%_of_biaxial_strain": {"(0 0 1)": {"HSE06": -91, "DD-r²SCAN": -113, "r²SCAN": -113}}, "meV_per_%_of_strain_under_uniaxial_stress": {"[1 0 0], [1 1 0]": {"HSE06": -45, "DD-r²SCAN": -54, "r²SCAN": -54}, "[0 1 0]": {"HSE06": -41, "DD-r²SCAN": -38, "r²SCAN": -33}}}}, {"charge": 1, "net_spin_μB": 1, "structure_in_HSE06": {"point_group_within_0.04_Å": "2", "in_words": "One S has 2 Si at 2.15 to 2.17 Å, and lies 0.66 Å from a site of O, which in the perfect crystal has 2 neighbours at a mean 1.61 Å. A second has the same distances. The host's other largest moves are O by 0.53 Å, O by 0.53 Å, O by 0.45 Å and O by 0.45 Å. The largest moments, in μB, are 0.41 on S and 0.41 on S.", "nearest_atoms_Å": ["S 0.19 0.11 -1.29", "S -0.31 -0.18 1.41", "Si -2.13 -1.13 0.79", "Si 1.92 1.21 -0.67", "Si 0.84 -1.35 2.82", "Si 0.62 -1.48 -2.70", "O -2.80 0.12 0.07", "O 1.17 2.41 0.05", "O -4.50 0.08 -1.86", "O 2.05 3.87 1.98"]}, "Bader_charges_and_volumes_in_HSE06": "S -1.08 e and 27.3 Å³; S -1.08 e and 27.3 Å³", "elastic_dipole_eV": {"HSE06": [7.1, 4.2, 4.4, 3.7, 6.5, 2.6], "DD-r²SCAN": [8.4, 5.3, 5.8, 3.8, 6.5, 2.7], "r²SCAN": [8.6, 5.7, 6.8, 3.4, 5.9, 2.4]}, "relaxation_volume_Å3": {"HSE06": 26.5, "DD-r²SCAN": 29.1, "r²SCAN": 29.6}, "relaxation_volume_with_the_Fermi_level_at_the_conduction_band_Å3": {"HSE06": 43.3, "DD-r²SCAN": 49.8, "r²SCAN": 44.5}, "slopes_of_the_formation_energy": {"meV_per_%_of_biaxial_strain": {"(0 0 1)": {"HSE06": -106, "DD-r²SCAN": -128, "r²SCAN": -127}}, "meV_per_%_of_strain_under_uniaxial_stress": {"[1 0 0], [1 1 0]": {"HSE06": -52, "DD-r²SCAN": -57, "r²SCAN": -57}, "[0 1 0]": {"HSE06": -48, "DD-r²SCAN": -50, "r²SCAN": -44}}}}, {"charge": 0, "net_spin_μB": 0, "structure_in_HSE06": {"point_group_within_0.1_Å": "1", "in_words": "One S has 2 Si at 2.08 to 2.10 Å, and lies 0.59 Å from a site of O, which in the perfect crystal has 2 neighbours at a mean 1.61 Å. One S has 2 Si at 2.08 to 2.09 Å, and lies 0.61 Å from a site of O, which in the perfect crystal has 2 neighbours at a mean 1.61 Å. The host's other largest moves are O by 0.45 Å, O by 0.43 Å, O by 0.42 Å and O by 0.34 Å.", "nearest_atoms_Å": ["S 1.59 0.50 -0.45", "S -1.70 -0.43 0.57", "Si -3.49 -1.32 -0.03", "Si 1.79 -1.49 0.14", "Si -0.63 -1.56 1.97", "Si 0.14 0.94 -1.89", "O 3.27 -1.41 0.76", "O -4.19 -0.06 -0.74", "O -0.38 -0.51 3.17", "O -5.88 -0.14 -2.71"]}, "Bader_charges_and_volumes_in_HSE06": "S -1.44 e and 29.1 Å³; S -1.44 e and 29.9 Å³", "elastic_dipole_eV": {"HSE06": [7.9, 7.7, 7.6, -1.7, 3.5, -1.4], "DD-r²SCAN": [9.0, 9.0, 9.1, -1.9, 4.0, -1.3], "r²SCAN": [9.2, 9.1, 9.5, -2.0, 4.1, -1.1]}, "relaxation_volume_Å3": {"HSE06": 38.8, "DD-r²SCAN": 40.1, "r²SCAN": 38.7}, "slopes_of_the_formation_energy": {"meV_per_%_of_biaxial_strain": {"(0 0 1)": {"HSE06": -145, "DD-r²SCAN": -165, "r²SCAN": -160}}, "meV_per_%_of_strain_under_uniaxial_stress": {"[1 0 0]": {"HSE06": -77, "DD-r²SCAN": -79, "r²SCAN": -74}, "[1 1 0]": {"HSE06": -42, "DD-r²SCAN": -39, "r²SCAN": -39}, "[0 1 0]": {"HSE06": -89, "DD-r²SCAN": -94, "r²SCAN": -87}}}}], "levels": [{"transition": "(+2/+1)", "above_the_valence_band_eV": {"HSE06": 1.52, "DD-r²SCAN": 3.19, "r²SCAN": 0.65}, "growth_of_its_distance_from_the_valence_band_meV_per_GPa": {"HSE06": 90, "DD-r²SCAN": 78, "r²SCAN": 79}, "growth_of_its_distance_from_the_conduction_band_meV_per_GPa": {"HSE06": 15, "DD-r²SCAN": 51, "r²SCAN": 14}}, {"transition": "(+1/0)", "notes": ["These charges' lowest forms are different centres, on unlike sites, along unlike axes or with their parts exchanged. So this level and its shifts hold only if the defect can move from one to the other."], "above_the_valence_band_eV": {"HSE06": 2.2, "DD-r²SCAN": 3.85, "r²SCAN": 1.49}, "growth_of_its_distance_from_the_valence_band_meV_per_GPa": {"HSE06": 77, "DD-r²SCAN": 69, "r²SCAN": 57}, "growth_of_its_distance_from_the_conduction_band_meV_per_GPa": {"HSE06": 28, "DD-r²SCAN": 60, "r²SCAN": 36}}], "agreement_of_the_methods": "Each of the defect's volumes and slopes has 3 methods. Of the 19 that aren't close to zero, they agree on every sign, and their range is a median 13% of the largest size. They agree on the order of the charges' volumes.", "series_in_HSE06": {"hydrostatic_pressure": {"volume_change_%": [-1.5, 0.0, 1.5], "pressure_GPa": [0.52, 0.0, -0.45], "band_gap_eV": [7.754, 7.702, 7.649], "charge_+2": {"change_in_formation_energy_meV": [43, 0, -26], "the_same_at_the_conduction_band_meV": [146, 0, -133], "mean_distance_from_S_to_its_1_nearest_S_Å": [2.113, 2.115, 2.118]}, "charge_+1": {"change_in_formation_energy_meV": [85, 0, -72], "the_same_at_the_conduction_band_meV": [137, 0, -126], "mean_distance_from_S_to_its_2_nearest_Si_Å": [2.151, 2.156, 2.16]}, "charge_0": {"change_in_formation_energy_meV": [118, 0, -112], "mean_distance_from_S_to_its_2_nearest_Si_Å": [2.085, 2.088, 2.091]}, "(+2/+1)_above_the_valence_band_eV": [1.562, 1.52, 1.474], "(+1/0)_between_different_centres_above_the_valence_band_eV": [2.233, 2.199, 2.16]}, "biaxial_strain_on_(0 0 1)": {"strain_%": [-2.0, -1.0, 0.0, 1.0, 2.0], "stress_GPa": [-1.82, -0.88, 0.0, 0.78, 1.53], "volume_change_per_unit_strain": 1.85, "band_gap_eV": [7.834, 7.768, 7.702, 7.633, 7.55], "rise_of_the_valence_top_beyond_its_mean_slope_meV": [-1, -1, 0, 4, 21], "charge_+2": {"change_in_formation_energy_meV": [207, 98, 0, -77, -108], "the_same_at_the_conduction_band_meV": [470, 230, 0, -216, -412], "mean_distance_from_S_to_its_1_nearest_S_Å": [2.116, 2.115, 2.115, 2.116, 2.115]}, "charge_+1": {"change_in_formation_energy_meV": [235, 113, 0, -98, -168], "the_same_at_the_conduction_band_meV": [367, 179, 0, -167, -320], "mean_distance_from_S_to_its_2_nearest_Si_Å": [2.145, 2.151, 2.156, 2.161, 2.165]}, "charge_0": {"change_in_formation_energy_meV": [301, 147, 0, -141, -278], "mean_distance_from_S_to_its_2_nearest_Si_Å": [2.081, 2.085, 2.088, 2.092, 2.096]}, "(+2/+1)_above_the_valence_band_eV": [1.549, 1.535, 1.52, 1.499, 1.461], "(+1/0)_between_different_centres_above_the_valence_band_eV": [2.265, 2.233, 2.199, 2.157, 2.089]}, "uniaxial_stress_along_[1 0 0]_unless_another_is_named": {"strain_%": [-1.0, 0.0, 1.0], "stress_GPa": [-0.8, 0.0, 0.8], "volume_change_per_unit_strain": 0.89, "band_gap_eV": [7.733, 7.702, 7.657], "rise_of_the_valence_top_beyond_its_mean_slope_meV": [0, 0, 13], "charge_+2": {"direction": ["[0 1 0]", null, "[1 0 0]"], "change_in_formation_energy_meV": [46, 0, -14], "the_same_at_the_conduction_band_meV": [107, 0, -105], "mean_distance_from_S_to_its_1_nearest_S_Å": [2.115, 2.115, 2.115]}, "charge_+1": {"direction": ["[0 1 0]", null, "[1 0 0]"], "change_in_formation_energy_meV": [53, 0, -38], "the_same_at_the_conduction_band_meV": [84, 0, -83], "mean_distance_from_S_to_its_2_nearest_Si_Å": [2.154, 2.156, 2.159]}, "charge_0": {"direction": ["[1 1 0]", null, "[0 1 0]"], "change_in_formation_energy_meV": [41, 0, -88], "mean_distance_from_S_to_its_2_nearest_Si_Å": [2.087, 2.088, 2.091]}, "(+2/+1)_above_the_valence_band_eV": [1.528, 1.52, 1.497], "(+1/0)_between_different_centres_above_the_valence_band_eV": [2.187, 2.199, 2.15]}}, "run_times": ["HSE06 relaxation and search for lower states of the perfect supercell, in the DFT code (144 atoms): 24 s on one H200.", "HSE06 relaxation and search for lower states, in the DFT code, 3 runs (144 atoms): 24 to 32 s each on one H100.", "HSE06 relaxations and searches for lower states under strain of the perfect supercell, in the DFT code, 2 runs (144 atoms): 36 to 37 s each on one H100.", "HSE06 relaxations and searches for lower states under strain of the perfect supercell, in the DFT code, 3 runs (144 atoms): 38 to 68 s each on one H200.", "HSE06 relaxations and searches for lower states under strain, in the DFT code, 3 runs (144 atoms): 132 to 166 s each on one H100.", "DD-r²SCAN relaxation and search for lower states of the perfect supercell, in the DFT code (144 atoms): 47 s on one H200.", "DD-r²SCAN relaxation and search for lower states, in the DFT code, 3 runs (144 atoms): 39 to 40 s each on one H100.", "r²SCAN relaxation and search for lower states of the perfect supercell, in the DFT code (144 atoms): 97 s on 8 vCPUs (AMD EPYC).", "r²SCAN relaxation and search for lower states, in the DFT code, 3 runs (144 atoms): 146 to 185 s each on 8 vCPUs (AMD EPYC 9755)."]}